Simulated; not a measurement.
{"property": "nucleation of a metal on a surface: a small cluster, flat against heaped", "metal": "Ru", "atoms": 2, "substrate": "fluorinated α-Al₂O₃(0001), with 15.3 bridging F per nm²", "series": ["Ru clusters on fluorinated α-Al₂O₃(0001), with 15.3 bridging F per nm², by the number of atoms", "Clusters of 2 atoms on fluorinated α-Al₂O₃(0001), with 15.3 bridging F per nm², by the metal", "Clusters of 2 Ru atoms, by the substrate"], "slab": "The slab was cut from the bulk crystal, with 4 Al–O₃–Al layers, of which the lowest is held. Each outer Al and its three O were replaced by three F. Its back has the same ending, which is held too. Its cell has 126 atoms.", "method": "Plane-wave PAW DFT, with a dipole correction, a 2×2 k-mesh and 0.03 eV of Gaussian smearing, from which the energies are extrapolated to none. r²SCAN+rVV10 (cutoff 570 eV) chose the structures. PBEsol (510 eV) and rev-vdW-DF2 (510 eV) relaxed those again wherever they give a value, with no wider search. All are on r²SCAN+rVV10's lattice. HSE06+D3(BJ) (510 eV) gives single points on r²SCAN+rVV10's structures. In the DFT code each final energy had a search for lower electronic states with collinear spins, which doesn't try every magnetic order. There is no spin–orbit, zero-point or thermal term, and no vibrations were calculated. The free atom is in each method's lowest state, which needn't be the real atom's.", "search": "The learned potentials PET-MAD-S v1.6.0 and PET-OMat-S v1.0.0 (with D3) and a third one relaxed 366 random, grown and altered starts, and any that split or came within 4.3 Å of its periodic image was dropped. r²SCAN+rVV10 at 450 eV on a 1×1 k-mesh shifted off Γ began to relax 16 of their low structures, and went on with 8, of which 4 had the full settings. A potential also chose some of the relaxations' steps, but every structure here ends on DFT's own forces (at most 0.06 eV/Å, or 0.08 in the other relaxed methods).", "definitions": "A cluster is heaped if an atom sits on top of others, or stands over 1.2 Å above one and clearly further from the slab, so an upright one counts. Any other is called flat, and can be tilted, puckered or even three-dimensional. Either may be a saddle. One under which a bond of the slab has parted counts apart, as reacted. Reactions, alloying and defects weren't searched for. But for their difference, the energies are of the lower of flat and heaped, and a positive binding is a gain.", "known_errors": "This method missed our own marks against measurements. In r²SCAN+rVV10, dimers' binding on metals had a median error of 47% (0.09 eV; always guessing the measured median gives 34%), too strong in 6 of 14, with the right sign in 10 of 11 changes over 0.1 eV. Lone atoms' binding, nearly all on metals, had a median error of 26% (0.53 eV; always guessing the measured median gives 15%), too strong in 21 of 26, with the right sign in 48 of 62 changes over 0.1 eV. Whether the flat cluster of six is the lower gave the observed wetting in 50 of 59 pairs, and wrongly said 'wets' in 9 and 'does not wet' in 0, while guessing that metals alone are wetted gets 50. No nitride, silica or passivated face was among these. A search of twice the effort from another seed, on 25 random pairs of this sort, ended over 0.1 eV lower for 8 of 129 structures and as much higher for 1 (by at most 1.2 eV, or 11% of that one's binding against free atoms). It found 6 forms that the first hadn't, and missed 3. With a denser mesh (and a metal one layer thicker) or a wider sheet, the binding per atom of 12 clusters of four against free atoms moved by at most 0.09 eV (2%). Heaped less flat moved by at most 0.11 eV (10% of its mean size), but for one case whose new search missed the lowest heap, by 2.0 eV.", "energies_eV": {"heaped less flat, for the whole cluster (positive if flat is lower)": {"r²SCAN+rVV10": -0.07, "PBEsol": -0.03, "rev-vdW-DF2": -0.01, "HSE06+D3(BJ)": 0.0}, "binding per atom, against lone adatoms": {"r²SCAN+rVV10": 1.4, "PBEsol": 2.24, "rev-vdW-DF2": 1.96, "HSE06+D3(BJ)": 0.91}, "binding of the last atom, against a lone adatom": {"r²SCAN+rVV10": 2.8, "PBEsol": 4.48, "rev-vdW-DF2": 3.93, "HSE06+D3(BJ)": 1.82}, "energy per atom over the bulk metal": {"r²SCAN+rVV10": 5.1, "PBEsol": 5.51, "rev-vdW-DF2": 5.07}, "binding per atom, against free atoms": {"r²SCAN+rVV10": 1.57, "PBEsol": 2.26, "rev-vdW-DF2": 2.09, "HSE06+D3(BJ)": 1.22}}, "agreement_on_the_sign": {"heaped less flat, for the whole cluster (positive if flat is lower)": "too close to tell, as a value is within 0.05 eV of zero", "binding per atom, against lone adatoms": "all 4 methods agree"}, "structures_in_r²SCAN+rVV10": {"surface_cell_ang": [[12.58, 0.0], [-6.29, 10.89]], "flat": {"shape": "a line", "raised_atoms": 0, "distances_between_neighbours_ang": [2.09], "each_atom's_nearest_in_the_slab_ang": ["F 3.07", "F 3.31"], "heights_over_the_clean_slab's_highest_atom_but_H_ang": [3.04, 3.11], "largest_move_of_a_slab_atom_but_H_ang": 0.03, "bader_charge_e": 0.08, "atoms'_Hirshfeld_moments_muB": [2.0, 2.0], "moment_of_the_cell_muB": 4.0, "highest_filled_and_lowest_empty_level_on_the_mesh_from_the_vacuum_eV": [-4.89, -3.97], "binding_within_the_cluster_lifted_off_and_frozen_eV": 2.8, "binding_of_that_frozen_cluster_to_the_slab_eV": 0.27, "distance_to_its_periodic_image_ang": 10.5, "atoms_from_its_middle_ang": ["Ru -0.68 -0.79 -0.03", "Ru 0.68 0.79 0.03"], "nearest_slab_atoms_ang": ["F -0.67 -1.10 -3.09", "F -0.10 1.55 -3.09", "F 1.90 -0.26 -3.09"]}, "heaped": {"shape": "a line", "raised_atoms": 1, "distances_between_neighbours_ang": [2.1], "each_atom's_nearest_in_the_slab_ang": ["F 2.70, F 2.97, F 3.08", "F 4.30"], "heights_over_the_clean_slab's_highest_atom_but_H_ang": [2.29, 4.07], "largest_move_of_a_slab_atom_but_H_ang": 0.01, "bader_charge_e": 0.06, "atoms'_Hirshfeld_moments_muB": [1.8, 2.2], "moment_of_the_cell_muB": 4.0, "highest_filled_and_lowest_empty_level_on_the_mesh_from_the_vacuum_eV": [-4.72, -3.81], "binding_within_the_cluster_lifted_off_and_frozen_eV": 2.8, "binding_of_that_frozen_cluster_to_the_slab_eV": 0.34, "distance_to_its_periodic_image_ang": 11.7, "atoms_from_its_middle_ang": ["Ru 0.53 -0.16 -0.89", "Ru -0.53 0.16 0.89"], "nearest_slab_atoms_ang": ["F 1.91 -0.57 -3.18", "F -1.13 -1.06 -3.19", "F -0.03 1.81 -3.19"]}}, "states_in_HSE06+D3(BJ)": {"flat": {"moment_of_the_cell_muB": 4.0, "highest_filled_and_lowest_empty_level_on_the_mesh_from_the_vacuum_eV": [-4.88, -3.35]}, "heaped": {"moment_of_the_cell_muB": 4.0, "highest_filled_and_lowest_empty_level_on_the_mesh_from_the_vacuum_eV": [-4.72, -3.19]}, "clean slab": {"band_edges_from_the_vacuum_on_a_3x3_mesh_through_Gamma_eV": [-10.19, -1.5]}, "D3's_part_of_heaped_less_flat_which_can_jump_with_coordination_eV": 0.0}, "lone_adatom": {"binding_against_the_free_atom_eV": {"r²SCAN+rVV10": 0.17, "PBEsol": 0.02, "rev-vdW-DF2": 0.13, "HSE06+D3(BJ)": 0.31}, "in_r²SCAN+rVV10": {"each_atom's_nearest_in_the_slab_ang": ["F 3.20"], "heights_over_the_clean_slab's_highest_atom_but_H_ang": [2.69], "largest_move_of_a_slab_atom_but_H_ang": 0.0, "bader_charge_e": 0.06, "atoms'_Hirshfeld_moments_muB": [3.9], "moment_of_the_cell_muB": 4.0, "highest_filled_and_lowest_empty_level_on_the_mesh_from_the_vacuum_eV": [-4.31, -2.7]}}, "free_atom's_unpaired_electrons": {"r²SCAN+rVV10": 4.0, "PBEsol": 4.0, "rev-vdW-DF2": 4.0, "HSE06+D3(BJ)": 4.0}, "bulk_metal_cohesive_energy_eV": {"r²SCAN+rVV10": 6.67, "PBEsol": 7.77, "rev-vdW-DF2": 7.16}, "clean_slab_in_r²SCAN+rVV10": {"band_edges_from_the_vacuum_on_a_3x3_mesh_through_Gamma_eV": [-9.32, -1.61]}, "run_times": ["relaxations with a learned potential, and not DFT, 6 runs (127 to 128 atoms): 1 to 16 s each on one shared H100.", "search for a cluster's structures on the learned potential PET-MAD-S v1.6.0, 2 runs (127 to 128 atoms): 146 to 899 s each on 8 vCPUs (AMD EPYC, Intel Xeon).", "search for a cluster's structures on the learned potential PET-OMat-S v1.0.0, 2 runs (127 to 128 atoms): 297 to 783 s each on 8 vCPUs (AMD EPYC).", "r²SCAN+rVV10 points of a first look at a cluster, in the DFT code, 6 runs (127 to 128 atoms): 605 to 1,161 s each on 8 vCPUs (AMD EPYC 9755, Intel Xeon).", "r²SCAN+rVV10 points of a first look at a cluster (first steps chosen on PET-MAD-S v1.6.0, corrected to them), in the DFT code, 6 runs (127 to 128 atoms): 574 to 999 s each on 8 vCPUs (AMD EPYC 9755, Intel Xeon).", "r²SCAN+rVV10 points of a first look at a cluster (first steps chosen on PET-OMat-S v1.0.0, corrected to them), in the DFT code, 12 runs (127 to 128 atoms): 553 to 2,518 s each on 8 vCPUs (AMD EPYC 9755, Intel Xeon).", "r²SCAN+rVV10 points that relax a cluster, in the DFT code, 5 runs (127 to 128 atoms): 198 to 604 s each on 8 vCPUs (AMD EPYC 9755).", "r²SCAN+rVV10 points that relax a cluster (first steps chosen on PET-OMat-S v1.0.0, corrected to them), in the DFT code, 5 runs (127 to 128 atoms): 109 to 6,148 s each on 8 vCPUs (AMD EPYC 9755, Intel Xeon).", "r²SCAN+rVV10 points that relax a cluster (first steps chosen on PET-MAD-S v1.6.0, corrected to them), in the DFT code, 2 runs (127 to 128 atoms): 504 to 2,956 s each on 8 vCPUs (AMD EPYC 9755).", "r²SCAN+rVV10 points that relax a cluster, with the search for lower states, in the DFT code, 4 runs (127 to 128 atoms): 1,107 to 2,002 s each on 16 vCPUs (AMD EPYC, Intel Xeon).", "r²SCAN+rVV10 points that relax a cluster, with the search for lower states (first steps chosen on PET-MAD-S v1.6.0, corrected to them), in the DFT code (128 atoms): 3,600 s on 16 vCPUs (Intel Xeon).", "PBEsol points that relax a cluster, with the search for lower states, in the DFT code (128 atoms): 612 s on 16 vCPUs (Intel Xeon).", "rev-vdW-DF2 points that relax a cluster, with the search for lower states, in the DFT code (128 atoms): 428 s on 16 vCPUs (AMD EPYC).", "HSE06+D3(BJ) single point of a cluster on its slab, with the search for lower states, in the DFT code, 3 runs (127 to 128 atoms): 4,484 to 11,492 s each on 32 vCPUs (AMD EPYC, Intel Xeon).", "r²SCAN+rVV10 single points of a cluster lifted off its slab, with the search for lower states, in the DFT code, 2 runs (2 atoms): 291 to 307 s each on 8 vCPUs (Intel Xeon).", "PBEsol points that relax a cluster, with the search for lower states (first steps chosen on PET-MAD-S v1.6.0, corrected to them), in the DFT code (128 atoms): 240 s on 16 vCPUs (AMD EPYC).", "rev-vdW-DF2 points that relax a cluster, with the search for lower states (first steps chosen on PET-MAD-S v1.6.0, corrected to them), in the DFT code (128 atoms): 383 s on 16 vCPUs (AMD EPYC).", "r²SCAN+rVV10 relaxation of a clean slab (126 atoms): 251 s on 16 vCPUs (Intel Xeon).", "test of whether clusters break a slab's bonds, on the learned potential PET-MAD-S v1.6.0 (130 atoms): 500 s on 4 vCPUs (AMD EPYC).", "test of whether clusters break a slab's bonds, on the learned potential PET-OMat-S v1.0.0 (130 atoms): 320 s on 4 vCPUs (AMD EPYC).", "drawing of a cluster's random starts, 14 runs (127 to 132 atoms): 3 to 5 s each on 4 vCPUs (AMD EPYC, Intel Xeon).", "r²SCAN+rVV10 points that relax a cluster, with the search for lower states (first steps chosen on PET-OMat-S v1.0.0, corrected to them), in the DFT code (127 atoms): 1,023 s on 16 vCPUs (AMD EPYC).", "PBEsol relaxation of a clean slab, 2 runs (126 atoms): 38 to 140 s each on 16 vCPUs (Intel Xeon).", "PBEsol points that relax a cluster, with the search for lower states (first steps chosen on PET-OMat-S v1.0.0, corrected to them), in the DFT code (127 atoms): 1,127 s on 16 vCPUs (AMD EPYC 9755).", "rev-vdW-DF2 relaxation of a clean slab, 2 runs (126 atoms): 41 to 255 s each on 16 vCPUs (Intel Xeon).", "rev-vdW-DF2 points that relax a cluster, with the search for lower states (first steps chosen on PET-OMat-S v1.0.0, corrected to them), in the DFT code (127 atoms): 2,302 s on 16 vCPUs (AMD EPYC 9755).", "r²SCAN+rVV10 single point of a clean slab, with the search for lower states, in the DFT code (126 atoms): 245 s on 16 vCPUs (AMD EPYC 9755).", "r²SCAN+rVV10 states of a free atom in the DFT code (1 atoms): 60 s on 8 vCPUs (AMD EPYC).", "r²SCAN+rVV10 relaxation of a bulk metal in the DFT code (2 atoms): 21 s on 8 vCPUs (AMD EPYC).", "r²SCAN+rVV10 single point of a clean slab, for its band edges, in the DFT code (126 atoms): 13 s on 32 vCPUs (AMD EPYC).", "PBEsol single point of a clean slab, with the search for lower states, in the DFT code (126 atoms): 96 s on 16 vCPUs (Intel Xeon).", "PBEsol states of a free atom in the DFT code (1 atoms): 14 s on 8 vCPUs (AMD EPYC).", "PBEsol relaxation of a bulk metal in the DFT code (2 atoms): 10 s on 8 vCPUs (AMD EPYC).", "rev-vdW-DF2 single point of a clean slab, with the search for lower states, in the DFT code (126 atoms): 114 s on 16 vCPUs (AMD EPYC).", "rev-vdW-DF2 states of a free atom in the DFT code (1 atoms): 30 s on 8 vCPUs (AMD EPYC).", "rev-vdW-DF2 relaxation of a bulk metal in the DFT code (2 atoms): 11 s on 8 vCPUs (AMD EPYC).", "HSE06+D3(BJ) single point of a clean slab, with the search for lower states, in the DFT code (126 atoms): 1,482 s on 32 vCPUs (Intel Xeon).", "HSE06+D3(BJ) states of a free atom in the DFT code (1 atoms): 48 s on 8 vCPUs (AMD EPYC).", "HSE06+D3(BJ) single point of a clean slab, for its band edges, in the DFT code (126 atoms): 319 s on 32 vCPUs (AMD EPYC 9755)."]}